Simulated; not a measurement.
{"material": "Fm-3m BaS(100) on P-3m1 CaO₂H₂(0001)", "family": "junctions of semiconductors and insulators", "design": {"substrate": "CaO2H2", "film": "BaS", "fit": 1}, "method": "One abrupt interface between two stoichiometric slabs in vacuum, at 0 K, with the film strained to the substrate. Indices are on the axes of each space group's standard setting. Each crystal was relaxed beforehand in r²SCAN+rVV10 in VASP. The learned potential PET-MAD ranked its faces and endings, and with D3 chose the arrangement, and but for magnetic metals and some other magnets set the film's thinning and inner displacements and each slab's far face, which DFT holds as they are. r²SCAN+rVV10 in our DFT code (PAW, 480 eV, dipole correction) relaxed up to 6 Å on each side of the interface, and the same atoms of each slab alone, for up to three pairs of endings. The values are those of the pair with the highest work of separation less the cost of its two cuts, which is the potential's less what the bare slabs gain in DFT. Band edges are those of the unstrained bulk crystals in HSE06, plus any spin–orbit shift from r²SCAN in VASP, lined up by the atoms' potentials in each slab's middle, and followed to the interface along any field there.", "check_against_measurements": {"summary": "The valence offsets were compared with published measurements on 103 pairs, whatever face was measured, and the conduction offsets on 40, many of them derived from measured gaps. They were 0.91 and 0.93 eV off (root mean square). Half of the valence offsets were within 0.38 eV, but 19 missed by over 1 eV, and the worst by 3.9 eV. Sorted afterwards, those with a face that is said to be made neutral by a partly filled plane, or with a warning of a field, did no better than predicting no change, and those with a gap of over 6 eV were about 1.2 eV off. The work and the dipole are unchecked. About a fifth of the library was added after this comparison: most of its magnets, ordered alloys and semimetals, every crystal of over 24 atoms, and those with Pr, Nd or a noble gas.", "properties": {"valence offset": {"bar": "missed, with a mean error in a change of 0.92 eV, against a bar of 0.35 and 1.76 for predicting no change", "least_change_taken_as_resolved": "0.95 eV"}, "conduction offset": {"bar": "missed, with a mean error in a change of 0.70 eV, against a bar of 0.35 and 1.42 for predicting no change", "least_change_taken_as_resolved": "0.95 eV"}}}, "known_limit": "Our DFT code often warns that a k-mesh, which is shifted off Γ, lacks the crystal's symmetry. For 107 bulk crystals with that warning, the HSE06 gaps were within 0.1 eV of VASP's. Its effect on the slabs is untested.", "warnings": ["Nothing tests how far the two crystals would react in time, or whether this interface could be grown. Other faces, endings or oxygen contents can give very different values."], "substrate": {"formula": "CaO2H2", "space_group": "P-3m1", "lattice_lengths_A": [3.573, 3.573, 4.729], "face": "(0001)", "cells_in_the_ending": 1, "outer_planes_before_relaxing": "H, O at 1.0 Å, Ca at 2.1 Å", "on_the_relaxed_bare_face": "each element's outermost atom lies at a depth of 0.0 Å for H, 1.0 Å for O and 2.1 Å for Ca", "hse06_gap_eV": 6.14, "r2scan_rvv10_gap_without_spin_orbit_coupling_eV": 4.93, "spin_orbit_coupling_included": false, "bare_ionisation_energy_eV": 5.85, "bare_electron_affinity_eV": -0.29}, "film": {"formula": "BaS", "space_group": "Fm-3m", "lattice_lengths_A": [6.388, 6.388, 6.388], "face": "(100)", "cells_in_the_ending": 1, "outer_planes_before_relaxing": "BaS, BaS at 3.2 Å", "on_the_relaxed_bare_face": "each element's outermost atom lies at a depth of 0.0 Å for Ba and 0.0 Å for S", "note": "The lattice lengths are the unstrained crystal's, and the bare levels the strained film's.", "hse06_gap_eV": 3.07, "r2scan_rvv10_gap_without_spin_orbit_coupling_eV": 2.5, "spin_orbit_coupling_included": true, "bare_ionisation_energy_eV": 4.84, "bare_electron_affinity_eV": 1.77}, "fit": "5 cells of BaS(100) on 9 of CaO₂H₂(0001), with [001] along [1-100], in 99.5 Å² and 240 atoms; the film is strained by +0.7% and −3.1% in the plane and +0.7% along its normal", "values": {"valence_offset_eV": 2.48, "conduction_offset_eV": -0.6, "work_of_separation_J_per_m2": 0.61, "shortest_distance_across_A": 2.12, "interface_dipole_eV": 1.46, "alignment": "straddling (type I), with the lower conduction edge in BaS and the higher valence edge in BaS"}, "standard_errors": {}, "definitions": {"valence_offset_eV": "The film's valence edge less the substrate's.", "conduction_offset_eV": "The film's conduction edge less the substrate's.", "work_of_separation_J_per_m2": "The energy to part the interface into two relaxed slabs, with the film still strained.", "shortest_distance_across_A": "The shortest distance between an atom of the substrate and one of the film.", "interface_dipole_eV": "How far joining raises the film's levels against the substrate's, from where a common vacuum level puts them."}, "search": ["the learned potential PET-MAD, with D3's dispersion, relaxed 32 placings, and has a work of separation of 0.64 J/m² for this one", "CaO₂H₂ ends, before relaxing and in one cell of its face, in H, O at 1.0 Å, Ca at 2.1 Å", "BaS ends, before relaxing and in one cell of its face, in BaS, BaS at 3.2 Å"], "other_endings": [], "bonding": "shortest distance across 2.12 Å (S–H, the film's atom first); contacts within 1.17 times their covalent radii and 0.7 Å of both atoms' shortest: Ba–H 7.0 per nm² at 2.67–2.78 Å, Ba–O 7.0 per nm² at 2.95–3.09 Å", "structure": {"cell_A": [[0.0, 6.188, 0.0], [-16.077, -3.094, 0.0], [0.0, 0.0, 50.4]], "symbols": "H O Ca O H H O Ca O H H O Ca O H H O Ca O H H O Ca O H H O Ca O H H O Ca O H H O Ca O H H O Ca O H H O Ca O H H O Ca O H H O Ca O H H O Ca O H H O Ca O H H O Ca O H H O Ca O H H O Ca O H H O Ca O H H O Ca O H H O Ca O H H O Ca O H H O Ca O H H O Ca O H H O Ca O H H O Ca O H H O Ca O H H O Ca O H H O Ca O H H O Ca O H H O Ca O H H O Ca O H H O Ca O H H O Ca O H H O Ca O H H O Ca O H H O Ca O H Ba S Ba S Ba S Ba S Ba S Ba S Ba S Ba S Ba S Ba S Ba S Ba S Ba S Ba S Ba S Ba S Ba S Ba S Ba S Ba S Ba S Ba S Ba S Ba S Ba S Ba S Ba S Ba S Ba S Ba S", "substrate_atoms": 180, "positions_from_the_learned_potential_A": [[-12.5, 1.02, 7.13], [-12.5, 1.02, 8.09], [-14.29, -0.01, 9.23], [-14.28, 2.05, 10.38], [-14.29, 2.05, 11.34], [-12.51, 1.03, 11.92], [-12.5, 1.03, 12.88], [-14.29, 0.0, 14.03], [-14.29, 2.06, 15.18], [-14.29, 2.06, 16.14], [-12.5, 1.03, 16.64], [-12.5, 1.03, 17.61], [-14.29, 0.0, 18.76], [-14.29, 2.06, 19.91], [-14.31, 2.05, 20.87], [-12.51, 1.06, 21.39], [-12.5, 1.07, 22.36], [-14.27, 0.03, 23.47], [-14.31, 2.17, 24.66], [-14.49, 1.64, 25.47], [-8.92, 1.02, 7.13], [-8.93, 1.02, 8.09], [-10.71, -0.01, 9.23], [-10.71, 2.05, 10.38], [-10.72, 2.05, 11.34], [-8.93, 1.03, 11.92], [-8.93, 1.03, 12.88], [-10.72, 0.0, 14.03], [-10.72, 2.06, 15.18], [-10.72, 2.06, 16.14], [-8.93, 1.03, 16.64], [-8.93, 1.03, 17.61], [-10.72, 0.0, 18.76], [-10.72, 2.06, 19.91], [-10.75, 2.11, 20.86], [-9.04, 0.98, 21.37], [-8.93, 1.05, 22.32], [-10.71, 0.03, 23.47], [-10.74, 2.07, 24.66], [-10.87, 2.63, 25.45], [-10.71, 4.11, 7.13], [-10.71, 4.12, 8.09], [-12.5, 3.09, 9.23], [-12.5, -1.04, 10.38], [-12.5, -1.04, 11.34], [-10.72, 4.12, 11.92], [-10.72, -2.06, 12.88], [-12.5, 3.09, 14.03], [-12.5, -1.03, 15.18], [-12.5, -1.03, 16.14], [-10.72, -2.06, 16.64], [-10.72, -2.06, 17.61], [-12.5, 3.09, 18.76], [-12.5, -1.03, 19.91], [-12.51, -1.03, 20.87], [-10.73, -1.99, 21.38], [-10.73, -2.03, 22.34], [-12.53, 3.12, 23.48], [-12.49, -0.92, 24.67], [-12.32, -1.45, 25.47], [-5.35, 1.02, 7.13], [-5.36, 1.02, 8.09], [-7.14, -0.01, 9.23], [-7.14, 2.05, 10.38], [-7.15, 2.05, 11.34], [-5.36, 1.03, 11.92], [-5.36, 1.03, 12.88], [-7.15, 0.0, 14.03], [-7.15, 2.06, 15.18], [-7.15, 2.06, 16.14], [-5.36, 1.03, 16.64], [-5.36, 1.03, 17.61], [-7.15, 0.0, 18.76], [-7.15, 2.06, 19.91], [-7.26, 1.99, 20.86], [-5.37, 1.3, 21.48], [-5.36, 1.11, 22.42], [-7.14, -0.01, 23.43], [-7.26, 2.02, 24.72], [-7.69, 1.6, 25.49], [-7.14, 4.11, 7.13], [-7.14, 4.12, 8.09], [-8.93, 3.09, 9.23], [-8.93, -1.04, 10.38], [-8.93, -1.04, 11.34], [-7.15, 4.12, 11.92], [-7.15, 4.13, 12.88], [-8.93, 3.09, 14.03], [-8.93, -1.03, 15.18], [-8.93, -1.03, 16.14], [-7.15, 4.13, 16.64], [-7.15, 4.13, 17.61], [-8.93, 3.09, 18.76], [-8.93, -1.03, 19.91], [-8.84, -1.1, 20.86], [-6.92, 3.97, 21.48], [-7.08, 4.08, 22.43], [-8.94, 3.1, 23.42], [-8.94, -1.07, 24.66], [-8.89, -0.45, 25.42], [-1.78, 1.02, 7.13], [-1.78, 1.02, 8.09], [-3.57, -0.01, 9.23], [-3.57, 2.05, 10.38], [-3.57, 2.05, 11.34], [-1.79, 1.03, 11.92], [-1.79, 1.03, 12.88], [-3.57, 0.0, 14.03], [-3.57, 2.06, 15.18], [-3.57, 2.06, 16.14], [-1.79, 1.03, 16.64], [-1.79, 1.03, 17.61], [-3.57, 0.0, 18.76], [-3.57, 2.06, 19.91], [-3.49, 2.0, 20.86], [-1.71, 0.99, 21.36], [-1.8, 1.05, 22.32], [-3.58, -0.01, 23.43], [-3.47, 2.02, 24.72], [-3.04, 1.6, 25.5], [-3.56, 4.11, 7.13], [-3.57, 4.12, 8.09], [-5.35, 3.09, 9.23], [-5.35, 5.15, 10.38], [-5.36, 5.15, 11.34], [-3.57, 4.12, 11.92], [-3.57, 4.13, 12.88], [-5.36, 3.09, 14.03], [-5.36, 5.16, 15.18], [-5.36, 5.16, 16.14], [-3.57, 4.13, 16.64], [-3.57, 4.13, 17.61], [-5.36, 3.09, 18.76], [-5.36, 5.16, 19.91], [-5.37, -0.9, 20.86], [-3.81, 3.99, 21.48], [-3.65, 4.08, 22.43], [-5.36, 3.08, 23.77], [-5.36, -0.85, 24.71], [-5.37, 4.81, 25.54], [-14.28, -2.07, 7.13], [-14.29, -2.07, 8.09], [-16.07, 3.09, 9.23], [-16.07, -1.04, 10.38], [-16.08, -1.04, 11.34], [-14.29, -2.06, 11.92], [-14.29, -2.06, 12.88], [0.0, 0.0, 14.03], [-0.0, 2.06, 15.18], [-0.0, 2.06, 16.14], [-14.29, -2.06, 16.64], [-14.29, -2.06, 17.61], [0.0, 0.0, 18.76], [-0.0, 2.06, 19.91], [-16.05, -1.0, 20.87], [-14.29, -2.05, 21.39], [-14.3, -2.03, 22.35], [-0.02, 0.03, 23.46], [-16.07, -1.02, 24.66], [-15.93, -0.46, 25.44], [-16.07, 1.02, 7.13], [-16.07, 1.02, 8.09], [-1.78, 3.09, 9.23], [-1.78, 5.15, 10.38], [-1.79, 5.15, 11.34], [-0.0, 4.12, 11.92], [-0.0, 4.13, 12.88], [-1.79, 3.09, 14.03], [-1.79, 5.16, 15.18], [-1.79, 5.16, 16.14], [-0.0, 4.13, 16.64], [-0.0, 4.13, 17.61], [-1.79, 3.09, 18.76], [-1.79, 5.16, 19.91], [-1.88, 5.09, 20.86], [-0.02, 4.19, 21.38], [-16.07, 1.06, 22.34], [-1.78, 3.1, 23.42], [-1.79, 5.12, 24.66], [-1.83, 5.74, 25.42], [-8.58, 0.67, 43.27], [-8.58, 3.76, 43.25], [-8.58, 3.77, 40.1], [-8.59, 0.67, 40.11], [-8.59, 0.67, 36.88], [-8.59, 3.76, 36.88], [-8.59, 3.76, 33.67], [-8.59, 0.67, 33.67], [-8.58, 0.67, 30.45], [-8.59, 3.77, 30.46], [-8.52, 3.76, 27.24], [-8.58, 0.66, 27.33], [-15.01, 0.67, 43.27], [-15.01, -2.42, 43.25], [-15.01, -2.42, 40.1], [-15.02, 0.67, 40.11], [-15.02, 0.67, 36.88], [-15.02, -2.42, 36.88], [-15.02, -2.42, 33.67], [-15.02, 0.67, 33.67], [-15.02, 0.66, 30.44], [-15.01, -2.43, 30.43], [-15.01, -2.44, 27.17], [-15.05, 0.63, 27.31], [-11.8, 3.76, 43.27], [-11.8, 0.67, 43.25], [-11.8, 0.67, 40.1], [-11.8, 3.77, 40.11], [-11.8, 3.76, 36.88], [-11.8, 0.67, 36.88], [-11.8, 0.67, 33.67], [-11.8, 3.76, 33.67], [-11.8, 3.76, 30.44], [-11.8, 0.66, 30.43], [-11.81, 0.65, 27.17], [-11.77, 3.73, 27.31], [-5.37, 3.76, 43.27], [-5.37, 0.67, 43.25], [-5.36, 0.67, 40.1], [-5.37, 3.77, 40.11], [-5.37, 3.76, 36.88], [-5.37, 0.67, 36.88], [-5.37, 0.67, 33.67], [-5.37, 3.76, 33.67], [-5.37, 3.78, 30.48], [-5.37, 0.69, 30.45], [-5.37, 0.74, 27.18], [-5.37, 3.81, 27.4], [-2.15, 0.67, 43.27], [-2.15, 3.76, 43.25], [-2.15, 3.77, 40.1], [-2.15, 0.67, 40.11], [-2.16, 0.67, 36.88], [-2.16, 3.76, 36.88], [-2.16, 3.76, 33.67], [-2.16, 0.67, 33.67], [-2.16, 0.67, 30.45], [-2.15, 3.77, 30.46], [-2.22, 3.76, 27.24], [-2.16, 0.66, 27.33]], "relaxed_positions_A": [[-12.5, 1.02, 7.13], [-12.5, 1.02, 8.09], [-14.29, -0.01, 9.23], [-14.28, 2.05, 10.38], [-14.29, 2.05, 11.34], [-12.51, 1.03, 11.92], [-12.5, 1.03, 12.88], [-14.29, 0.0, 14.03], [-14.29, 2.06, 15.18], [-14.29, 2.06, 16.14], [-12.5, 1.03, 16.64], [-12.5, 1.03, 17.61], [-14.29, 0.0, 18.76], [-14.29, 2.06, 19.91], [-14.29, 2.05, 20.87], [-12.49, 1.05, 21.39], [-12.5, 1.06, 22.35], [-14.27, 0.03, 23.48], [-14.31, 2.16, 24.65], [-14.48, 1.64, 25.47], [-8.92, 1.02, 7.13], [-8.93, 1.02, 8.09], [-10.71, -0.01, 9.23], [-10.71, 2.05, 10.38], [-10.72, 2.05, 11.34], [-8.93, 1.03, 11.92], [-8.93, 1.03, 12.88], [-10.72, 0.0, 14.03], [-10.72, 2.06, 15.18], [-10.72, 2.06, 16.14], [-8.93, 1.03, 16.64], [-8.93, 1.03, 17.61], [-10.72, 0.0, 18.76], [-10.72, 2.06, 19.91], [-10.74, 2.12, 20.87], [-9.04, 0.99, 21.37], [-8.93, 1.05, 22.33], [-10.71, 0.03, 23.48], [-10.74, 2.07, 24.65], [-10.89, 2.62, 25.45], [-10.71, 4.11, 7.13], [-10.71, 4.12, 8.09], [-12.5, 3.09, 9.23], [-12.5, -1.04, 10.38], [-12.5, -1.04, 11.34], [-10.72, 4.12, 11.92], [-10.72, -2.06, 12.88], [-12.5, 3.09, 14.03], [-12.5, -1.03, 15.18], [-12.5, -1.03, 16.14], [-10.72, -2.06, 16.64], [-10.72, -2.06, 17.61], [-12.5, 3.09, 18.76], [-12.5, -1.03, 19.91], [-12.51, -1.04, 20.87], [-10.71, -1.99, 21.38], [-10.73, -2.04, 22.34], [-12.53, 3.13, 23.48], [-12.5, -0.93, 24.65], [-12.32, -1.46, 25.47], [-5.35, 1.02, 7.13], [-5.36, 1.02, 8.09], [-7.14, -0.01, 9.23], [-7.14, 2.05, 10.38], [-7.15, 2.05, 11.34], [-5.36, 1.03, 11.92], [-5.36, 1.03, 12.88], [-7.15, 0.0, 14.03], [-7.15, 2.06, 15.18], [-7.15, 2.06, 16.14], [-5.36, 1.03, 16.64], [-5.36, 1.03, 17.61], [-7.15, 0.0, 18.76], [-7.15, 2.06, 19.91], [-7.26, 2.0, 20.86], [-5.37, 1.3, 21.49], [-5.36, 1.1, 22.43], [-7.14, -0.01, 23.45], [-7.25, 2.02, 24.73], [-7.68, 1.6, 25.51], [-7.14, 4.11, 7.13], [-7.14, 4.12, 8.09], [-8.93, 3.09, 9.23], [-8.93, -1.04, 10.38], [-8.93, -1.04, 11.34], [-7.15, 4.12, 11.92], [-7.15, 4.13, 12.88], [-8.93, 3.09, 14.03], [-8.93, -1.03, 15.18], [-8.93, -1.03, 16.14], [-7.15, 4.13, 16.64], [-7.15, 4.13, 17.61], [-8.93, 3.09, 18.76], [-8.93, -1.03, 19.91], [-8.83, -1.09, 20.86], [-6.93, 3.97, 21.5], [-7.09, 4.08, 22.44], [-8.94, 3.1, 23.46], [-8.94, -1.07, 24.65], [-8.89, -0.46, 25.42], [-1.78, 1.02, 7.13], [-1.78, 1.02, 8.09], [-3.57, -0.01, 9.23], [-3.57, 2.05, 10.38], [-3.57, 2.05, 11.34], [-1.79, 1.03, 11.92], [-1.79, 1.03, 12.88], [-3.57, 0.0, 14.03], [-3.57, 2.06, 15.18], [-3.57, 2.06, 16.14], [-1.79, 1.03, 16.64], [-1.79, 1.03, 17.61], [-3.57, 0.0, 18.76], [-3.57, 2.06, 19.91], [-3.47, 2.0, 20.86], [-1.69, 1.0, 21.37], [-1.8, 1.05, 22.33], [-3.58, -0.01, 23.45], [-3.48, 2.02, 24.73], [-3.05, 1.6, 25.51], [-3.56, 4.11, 7.13], [-3.57, 4.12, 8.09], [-5.35, 3.09, 9.23], [-5.35, 5.15, 10.38], [-5.36, 5.15, 11.34], [-3.57, 4.12, 11.92], [-3.57, 4.13, 12.88], [-5.36, 3.09, 14.03], [-5.36, 5.16, 15.18], [-5.36, 5.16, 16.14], [-3.57, 4.13, 16.64], [-3.57, 4.13, 17.61], [-5.36, 3.09, 18.76], [-5.36, 5.16, 19.91], [-5.36, -0.9, 20.86], [-3.8, 3.98, 21.5], [-3.64, 4.08, 22.44], [-5.36, 3.08, 23.79], [-5.36, -0.86, 24.7], [-5.36, 4.82, 25.55], [-14.28, -2.07, 7.13], [-14.29, -2.07, 8.09], [-16.07, 3.09, 9.23], [-16.07, -1.04, 10.38], [-16.08, -1.04, 11.34], [-14.29, -2.06, 11.92], [-14.29, -2.06, 12.88], [0.0, 0.0, 14.03], [0.0, 2.06, 15.18], [0.0, 2.06, 16.14], [-14.29, -2.06, 16.64], [-14.29, -2.06, 17.61], [0.0, 0.0, 18.76], [0.0, 2.06, 19.91], [-16.05, -0.98, 20.87], [-14.3, -2.05, 21.39], [-14.3, -2.03, 22.35], [-0.02, 0.03, 23.48], [-16.06, -1.02, 24.65], [-15.92, -0.48, 25.45], [-16.07, 1.02, 7.13], [-16.07, 1.02, 8.09], [-1.78, 3.09, 9.23], [-1.78, 5.15, 10.38], [-1.79, 5.15, 11.34], [-0.0, 4.12, 11.92], [0.0, 4.13, 12.88], [-1.79, 3.09, 14.03], [-1.79, 5.16, 15.18], [-1.79, 5.16, 16.14], [0.0, 4.13, 16.64], [0.0, 4.13, 17.61], [-1.79, 3.09, 18.76], [-1.79, 5.16, 19.91], [-1.89, 5.1, 20.86], [-0.03, 4.2, 21.38], [-16.07, 1.06, 22.34], [-1.78, 3.1, 23.46], [-1.79, 5.12, 24.65], [-1.83, 5.73, 25.42], [-8.58, 0.66, 43.27], [-8.58, 3.76, 43.26], [-8.58, 3.76, 40.11], [-8.58, 0.67, 40.12], [-8.58, 0.67, 36.89], [-8.58, 3.76, 36.89], [-8.58, 3.76, 33.67], [-8.58, 0.67, 33.67], [-8.58, 0.66, 30.47], [-8.59, 3.76, 30.46], [-8.52, 3.75, 27.25], [-8.58, 0.65, 27.35], [-15.01, 0.66, 43.27], [-15.01, -2.43, 43.26], [-15.01, -2.43, 40.11], [-15.01, 0.67, 40.12], [-15.01, 0.67, 36.89], [-15.01, -2.43, 36.89], [-15.01, -2.43, 33.67], [-15.01, 0.67, 33.67], [-15.01, 0.66, 30.46], [-15.01, -2.44, 30.42], [-15.0, -2.45, 27.18], [-15.05, 0.62, 27.32], [-11.79, 3.76, 43.27], [-11.79, 0.67, 43.26], [-11.79, 0.67, 40.11], [-11.8, 3.76, 40.12], [-11.8, 3.76, 36.89], [-11.8, 0.67, 36.89], [-11.8, 0.67, 33.67], [-11.8, 3.76, 33.67], [-11.8, 3.75, 30.46], [-11.8, 0.66, 30.42], [-11.81, 0.64, 27.18], [-11.76, 3.72, 27.32], [-5.36, 3.76, 43.27], [-5.36, 0.67, 43.26], [-5.36, 0.67, 40.11], [-5.37, 3.76, 40.12], [-5.37, 3.76, 36.89], [-5.37, 0.67, 36.89], [-5.37, 0.67, 33.67], [-5.37, 3.76, 33.67], [-5.37, 3.78, 30.5], [-5.37, 0.69, 30.45], [-5.37, 0.75, 27.18], [-5.37, 3.81, 27.41], [-2.15, 0.66, 43.27], [-2.15, 3.76, 43.26], [-2.15, 3.76, 40.11], [-2.15, 0.67, 40.12], [-2.15, 0.67, 36.89], [-2.15, 3.76, 36.89], [-2.15, 3.76, 33.67], [-2.15, 0.67, 33.67], [-2.16, 0.66, 30.47], [-2.15, 3.76, 30.46], [-2.21, 3.75, 27.25], [-2.15, 0.65, 27.35]], "largest_force_eV_per_A": 0.079}, "run_times": ["structure search with the learned potential PET-MAD and D3 (240 atoms): 1,054 s on 16 vCPUs (AMD EPYC).", "r²SCAN+rVV10 potentials and edges of a bulk crystal in our DFT code, 2 runs (2 to 5 atoms): 5 s each on 16 vCPUs (AMD EPYC).", "HSE06 band edges of a bulk crystal in our DFT code, 2 runs (2 to 5 atoms): 4 to 8 s each on 16 vCPUs (AMD EPYC).", "r²SCAN+rVV10 relaxation of a slab in our DFT code, 3 runs (60 to 240 atoms): 74 to 590 s each on 16 vCPUs (AMD EPYC, Intel Xeon).", "r²SCAN+rVV10 single point of a slab in our DFT code, 3 runs (60 to 240 atoms): 47 to 235 s each on 16 vCPUs (AMD EPYC)."]}